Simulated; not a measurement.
{"property": "segregation of a dopant, solute or vacancy to a planar fault", "host": "GaSb", "host_structure": "zinc-blende", "fault": "antiphase boundary on (1 1 0)", "guest": "Te on a site of Sb, at a charge of +1", "series": ["Guests on sites of Sb at the antiphase boundary on (1 1 0) in zinc-blende GaSb"], "definition": "A segregation energy is that of the cell with the guest at a site, less that with it at the reference, 7.6 Å from the fault's middle. A negative one means that the fault binds the guest. The two elements change places across the boundary, so that as built like atoms bond, as many of each. The cell has a uniform background of opposite charge, and no free carriers. The record is for this charge alone, which needn't be the stable one.", "method": "r²SCAN in VASP 6.6.1, with plane waves and PAW, in a fixed periodic cell of 128 sites, in which the faults lie 17 Å apart and the guest 10.6 Å from its images. The learned potential PET-MAD, which knows no charge, relaxed 16 starts, with the guest or its neighbours pushed off each site. r²SCAN relaxed every atom, from each ideal site, shaken and without symmetry. It took the PAW files Sb_GW, Ga and Te_GW, and our own optimiser moved the atoms. Any Bader charges are critic2's, on VASP's grid, and any moments are within the PAW spheres. The plane waves had a cutoff of 350 eV, with Gaussian smearing of 0.01 eV, and energies are taken to zero width. The k-mesh was 2×2×1, shifted off Γ. Each final structure was run with and without spin, unless it had closed shells and a gap of over 0.4 eV, and the lower state kept. HSE06 and PBEsol repeated the main sites as single points on r²SCAN's structures, at 350 and 350 eV. The structures were scaled by 0.999 for PBEsol, which brings the pure host to that functional's own volume. HSE06 began from r²SCAN's spin, at the one k-point (¼, ¼, ¼) and with a coarser grid for the orbitals, and its energies add r²SCAN's change from those to its own mesh and grid. There is no spin–orbit coupling, and no vibration or temperature. Neighbours are listed out to 3.24 Å, or to 1.22 times the nearest one's distance if that is more. The clean fault's and the perfect crystal's values are from smaller cells, with their own meshes and cutoffs. VASP's warning BRMIX is harmless where it comes from starting a charged cell with neutral atoms' densities.", "known_errors": "No segregation energy has been checked against a measurement. Wider or longer cells moved ten guests' energies by 0.003 eV (3%) on average, and at most by 0.019. A search with about three times the starts, and harder shakes, changed one of 32 cases drawn at random by over 0.01 eV: an interstitial H, by 0.08. None of those guests had a lone pair. Any checks and tests that are quoted were made in another program, our DFT code, on like cells. On 33 cases in semiconductors, the two programs' segregation energies differed on average by 0.005 eV (2%) in r²SCAN and 0.004 (2%) in HSE06, and at most by 0.04 of 1.5 eV.", "segregation_energy_on_the_site_nearest_the_fault's_middle_eV": {"r2SCAN": 0.232, "HSE06": 0.235, "PBEsol": 0.207}, "agreement": "The methods agree on the sign. They span 0.028, or 12% of their mean size.", "lowest_site_near_the_fault": {"height_ang": -3.25, "segregation_energy_eV": {"r2SCAN": -0.024, "HSE06": -0.026, "PBEsol": -0.022}}, "sites": [{"height_ang": -1.17, "segregation_energy_eV": {"r2SCAN": 0.232, "HSE06": 0.235, "PBEsol": 0.207}, "r2SCAN": {"without_the_guest": {"neighbours_ang": "3 Ga at 2.671, 1 Sb at 2.836"}, "neighbours_ang": "1 Ga at 2.779, 2 Ga at 2.788, 1 Sb at 2.880", "move_off_the_site_ang": 0.03, "bader_charge_e": -0.4, "gap_on_a_mesh_that_misses_the_band_edges_eV": 0.82}}, {"height_ang": -3.25, "segregation_energy_eV": {"r2SCAN": -0.024, "HSE06": -0.026, "PBEsol": -0.022}, "r2SCAN": {"without_the_guest": {"neighbours_ang": "3 Ga at 2.652, 1 Ga at 2.670"}, "neighbours_ang": "3 Ga at 2.754, 1 Ga at 2.783", "move_off_the_site_ang": 0.01, "bader_charge_e": -0.5, "gap_on_a_mesh_that_misses_the_band_edges_eV": 1.0}}, {"height_ang": -5.43, "segregation_energy_eV": {"r2SCAN": 0.006}, "r2SCAN": {"without_the_guest": {"neighbours_ang": "4 Ga at 2.656"}, "neighbours_ang": "4 Ga at 2.762", "move_off_the_site_ang": 0.0, "bader_charge_e": -0.5, "gap_on_a_mesh_that_misses_the_band_edges_eV": 1.07}}, {"height_ang": -7.6, "role": "the reference", "stands_at_eV": 0.0, "r2SCAN": {"without_the_guest": {"neighbours_ang": "4 Ga at 2.655"}, "neighbours_ang": "4 Ga at 2.761", "move_off_the_site_ang": 0.0, "bader_charge_e": -0.5, "gap_on_a_mesh_that_misses_the_band_edges_eV": 1.1}}], "clean_fault_r2SCAN": {"energy_mJ_per_m2": 201, "expansion_along_the_normal_ang": 0.016, "volume_for_each_site_ang3": 28.86}, "perfect_crystal_r2SCAN": {"space_group": "F-43m (216)", "unstrained_cell_to_which_the_indices_refer": {"a_ang": 6.133, "b_ang": 6.133, "c_ang": 6.133, "alpha": 90.0, "beta": 90.0, "gamma": 90.0}, "bulk_modulus_at_fixed_shape_and_sites_GPa": 54, "unstrained_gap_on_its_own_denser_mesh_eV": 0.44}, "structures_r2SCAN": {"about": "The atoms are those nearest the guest, in Å from it, with z along the fault's normal.", "cell_ang": [[8.673, -6.133, 0.0], [8.673, 6.133, 0.0], [0.0, 0.0, 34.724]], "at_a_height_of_-1.17_ang": ["Te 0.000 0.000 0.000", "Ga 0.001 1.669 -2.223", "Ga 2.244 -1.642 0.174", "Ga -2.246 -1.645 0.173", "Sb 0.001 1.609 2.388", "Sb 2.160 -2.988 -2.121", "Sb -2.157 -2.990 -2.122", "Ga -2.149 -3.010 2.184", "Ga 2.149 -3.010 2.183", "Sb 0.001 0.036 -4.299", "Sb -4.346 -0.006 -0.020", "Sb 4.347 -0.008 -0.021", "Sb -2.185 3.151 -2.099", "Sb 2.188 3.151 -2.100", "Ga -2.193 3.142 2.141", "Ga 2.193 3.142 2.141", "Ga -0.001 -0.090 4.464"], "at_the_reference": ["Te 0.000 0.000 0.000", "Ga 2.252 -1.596 0.005", "Ga 0.001 1.587 -2.258", "Ga -2.252 -1.598 0.005", "Ga 0.001 1.584 2.263", "Sb 2.158 -3.067 -2.190", "Sb -2.157 -3.068 -2.190", "Sb -4.346 0.023 0.001", "Sb 4.347 0.023 0.001", "Sb 2.158 -3.069 2.199", "Sb -2.157 -3.069 2.200", "Sb -2.185 3.076 -2.165", "Sb 2.186 3.076 -2.165", "Sb -2.185 3.075 2.174", "Sb 2.186 3.075 2.174", "Sb 0.000 -0.016 -4.358", "Sb 0.001 0.002 4.373"]}, "run_times": ["r²SCAN relaxation of the perfect crystal, in VASP (2 atoms): 129 s on 16 vCPUs (AMD EPYC).", "a search of a boundary's structures on the learned potential PET-MAD (32 atoms): 47 s on 16 vCPUs (AMD EPYC).", "r²SCAN relaxation of a fault, with single points of it and of the perfect crystal, in VASP (32 atoms): 2,581 s on 32 vCPUs (AMD EPYC).", "a search of a guest's sites and forms on the learned potential PET-MAD (128 atoms): 65 s on 16 vCPUs (AMD EPYC).", "r²SCAN runs of the wide cell without a guest, in VASP, 2 runs (128 atoms): 502 to 2,312 s each on 32 vCPUs (AMD EPYC).", "r²SCAN relaxation and single point of a guest at one site, in VASP, 4 runs (128 atoms): 1,374 to 1,808 s each on 32 vCPUs (AMD EPYC, Intel Xeon).", "HSE06 single points on r²SCAN's structures, in VASP, 3 runs (128 atoms): 852 to 2,237 s each on 32 vCPUs (AMD EPYC, Intel Xeon).", "PBEsol search for the perfect crystal's volume, in VASP (2 atoms): 32 s on 16 vCPUs (AMD EPYC).", "PBEsol single points on r²SCAN's structures, in VASP, 3 runs (128 atoms): 114 to 239 s each on 32 vCPUs (AMD EPYC)."]}